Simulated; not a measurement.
{"subject": "Segregation of Ta to the Σ7 (321)[-111] symmetric tilt boundary of Mo (bcc)", "series": ["Guests at the Σ7 (321)[-111] symmetric tilt boundary of Mo (bcc), in which the guest changes", "Ta at the grain boundaries of Mo (bcc), in which the boundary changes", "Ta at the Σ7 (321)[-111] symmetric tilt boundary of bcc metals, in which the host changes"], "method": "Plane-wave PAW r²SCAN, at a cutoff of 450 eV, with no spin–orbit coupling, zero-point energy or entropy. The periodic cell has 150 sites and one guest for every 0.93 nm² of the boundary, 9.3 Å from its images. Its size is fixed, and its second boundary, whose atoms are held, is 12.9 Å away. The learned potential PET-MAD proposed forms at the boundary from 24 starts. r²SCAN relaxed 7 of those forms, mostly the likeliest to be lowest. The perfect crystal, in a cell of 128 sites, was searched likewise. The starts had the guest both on sites and in holes, and an atom that it replaces goes to the perfect crystal. A guest beside a vacancy wasn't tried, and a large one may lie lower there. Relaxations ran to 0.015 eV/Å, looser than the program's default, on 4 k-points with a Gaussian smearing of 0.25 eV. Each energy is a single point on 26 k-points, at a smearing of 0.15 eV, with a search for lower electronic states, extrapolated to no smearing. In those the program solves a few k-points and interpolates to the rest, which isn't its default, and the search's trials take a coarser mesh. The other cells' meshes are about as dense. The other methods are such single points on r²SCAN's lowest structures, scaled to their own volume of Mo: PBEsol (300 eV, lengths × 0.9932) and RPBE (300 eV, lengths × 1.008). Neighbours are an element's atoms up to 1.25 times as far as its nearest. A segregation energy is a form's energy less that of the guest's lowest form in the perfect crystal, so a negative one means that the boundary binds it. Whether the guest would dissolve or precipitate isn't tested.", "known_errors": "In our tests on 14 cases in metals, twice the area moved the lowest segregation energy by 0.04 eV on average (6% of the mean size, and at most 0.20 eV), and the change in the work of separation by 0.05 eV on average (5% of the mean size, and at most 0.39 eV). Harder searches on other potentials found a form over 0.05 eV lower, in the bulk or at the boundary, in none of 40 random cases, and on the faces in 1 of 40.", "lab_check": "This sort missed its lab check, of segregation energies in metals. Differences between guests' enthalpies in one metal were off by 0.43 eV, or 139% of their measured size. The median of three of our higher-energy boundaries stood for a polycrystal. Ours is the lowest site's energy at 0 K, while a measurement is made hot, and averages over many sites.", "clean_boundary": {"method": "r²SCAN", "crystal": "bcc", "sigma": 7, "disorientation_deg": 38.21, "energy_J_m2": 1.988, "excess_volume_A": 0.24, "work_of_separation_J_m2": 4.53, "roomiest_hole_radius_A": 2.08, "roomiest_hole_radius_in_the_bulk_A": 1.76, "repeat_in_coincidence_cells": 1, "found_by": "A search of 2,444 trials on interatomic potentials, ranked by the learned PET-MAD, varied the grains' slide, the boundary's number of atoms and its repeat, at the crystal's composition. r²SCAN relaxed the lowest candidates, and this is the lowest of those that ended soundly, or the simplest that ties with it."}, "in_the_perfect_crystal": [{"form": "in place of Mo", "r²SCAN": {"site_without_the_guest": {"neighbours": "14 Mo at a mean 2.91 Å", "Voronoi_volume_A3": 15.6}, "guest_to_neighbours_A": {"Mo": [2.75, 2.75, 2.75, 2.75, 2.75, 2.75, 2.75, 2.75, 3.15, 3.15, 3.15, 3.15, 3.15, 3.15]}, "guest_Voronoi_volume_A3": 15.9, "largest_move_of_the_host_A": 0.02, "guest_Bader_charge_e": 0.61}}], "at_the_boundary": [{"form": "in place of Mo, 0.9 Å from the plane (the roomiest site)", "such_places_per_nm2": 5.38, "r²SCAN": {"site_without_the_guest": {"neighbours": "12 Mo at a mean 2.96 Å", "Voronoi_volume_A3": 18.0}, "guest_to_neighbours_A": {"Mo": [2.76, 2.76, 2.78, 2.81, 2.84, 2.98, 2.99, 3.08, 3.21, 3.21, 3.33, 3.35, 3.38]}, "guest_Voronoi_volume_A3": 18.7, "largest_move_of_the_host_A": 0.13, "guest_Bader_charge_e": 0.66, "segregation_energy_eV": -0.16}}, {"form": "in place of Mo, 2.3 Å from the plane", "such_places_per_nm2": 5.38, "r²SCAN": {"site_without_the_guest": {"neighbours": "12 Mo at a mean 2.91 Å", "Voronoi_volume_A3": 17.1}, "guest_to_neighbours_A": {"Mo": [2.69, 2.72, 2.75, 2.75, 2.77, 2.88, 2.89, 3.03, 3.13, 3.18, 3.26, 3.29]}, "guest_Voronoi_volume_A3": 17.7, "largest_move_of_the_host_A": 0.1, "guest_Bader_charge_e": 0.64, "segregation_energy_eV": 0.0}}, {"form": "in place of Mo, 3.6 Å from the plane", "such_places_per_nm2": 5.38, "r²SCAN": {"site_without_the_guest": {"neighbours": "14 Mo at a mean 2.92 Å", "Voronoi_volume_A3": 15.8}, "guest_to_neighbours_A": {"Mo": [2.68, 2.69, 2.75, 2.75, 2.77, 2.78, 2.78, 2.9, 3.09, 3.1, 3.16, 3.17, 3.19, 3.25]}, "guest_Voronoi_volume_A3": 16.1, "largest_move_of_the_host_A": 0.04, "guest_Bader_charge_e": 0.61, "segregation_energy_eV": 0.06}}, {"form": "in place of Mo, 3.3 Å from the plane", "such_places_per_nm2": 5.38, "r²SCAN": {"site_without_the_guest": {"neighbours": "14 Mo at a mean 2.90 Å", "Voronoi_volume_A3": 15.6}, "guest_to_neighbours_A": {"Mo": [2.71, 2.74, 2.75, 2.75, 2.75, 2.75, 2.78, 2.79, 3.1, 3.13, 3.14, 3.14, 3.15, 3.19]}, "guest_Voronoi_volume_A3": 15.9, "largest_move_of_the_host_A": 0.05, "guest_Bader_charge_e": 0.63, "segregation_energy_eV": 0.1}}, {"form": "in place of Mo, 0.8 Å from the plane", "such_places_per_nm2": 5.38, "r²SCAN": {"site_without_the_guest": {"neighbours": "13 Mo at a mean 2.92 Å", "Voronoi_volume_A3": 16.4}, "guest_to_neighbours_A": {"Mo": [2.72, 2.76, 2.78, 2.79, 2.81, 2.82, 2.83, 2.84, 3.13, 3.14, 3.16, 3.17, 3.27]}, "guest_Voronoi_volume_A3": 17.0, "largest_move_of_the_host_A": 0.08, "guest_Bader_charge_e": 0.57, "segregation_energy_eV": 0.11}}, {"form": "in place of Mo, 2.0 Å from the plane", "such_places_per_nm2": 5.38, "r²SCAN": {"site_without_the_guest": {"neighbours": "13 Mo at a mean 2.88 Å", "Voronoi_volume_A3": 15.7}, "guest_to_neighbours_A": {"Mo": [2.68, 2.7, 2.75, 2.75, 2.75, 2.76, 2.82, 2.83, 3.05, 3.11, 3.15, 3.16, 3.23]}, "guest_Voronoi_volume_A3": 16.2, "largest_move_of_the_host_A": 0.06, "guest_Bader_charge_e": 0.6, "segregation_energy_eV": 0.17}}, {"form": "in place of Mo, 0.5 Å from the plane (the tightest site)", "such_places_per_nm2": 5.38, "r²SCAN": {"site_without_the_guest": {"neighbours": "11 Mo at a mean 2.80 Å", "Voronoi_volume_A3": 15.5}, "guest_to_neighbours_A": {"Mo": [2.54, 2.62, 2.71, 2.75, 2.75, 2.76, 2.81, 2.92, 3.06, 3.08, 3.09]}, "guest_Voronoi_volume_A3": 16.1, "largest_move_of_the_host_A": 0.08, "guest_Bader_charge_e": 0.47, "segregation_energy_eV": 0.38}}], "lowest_form": {"segregation_energy_eV": {"r²SCAN": -0.16, "PBEsol": -0.18, "RPBE": -0.16}, "agreement": "The methods agree on the sign. In r²SCAN, PBEsol and RPBE the boundary binds the guest. They span 0.02 eV, or 11% of the largest."}, "cohesion": {"method": "The cell is parted at the weakest cut that was found for the clean boundary (others may be as weak) by 13 Å of vacuum, with a dipole correction, and relaxed. The change in the work of separation is the guest's energy on the faces less that in its lowest form at the boundary (Rice and Wang's measure), so a positive one strengthens it and a negative one embrittles it. This is ideal brittle parting, with no plasticity, and it matters only as far as the guest gathers there. r²SCAN relaxed 4 of the potential's forms on the faces.", "lab_check": "This sort passed its lab check, of the sign of a guest's effect on cohesion in metals. Most of those measurements are loose, and the size of the change is unchecked.", "with_the_guest_in_its_lowest_form_on_or_just_under_either_face": {"form": "in place of Mo, 2.3 Å beneath the outermost plane of a face", "r²SCAN": {"site_without_the_guest": {"neighbours": "10 Mo at a mean 2.77 Å", "Voronoi_volume_A3": 15.1}, "guest_to_neighbours_A": {"Mo": [2.6, 2.73, 2.74, 2.75, 2.75, 2.75, 2.76, 2.76, 3.01, 3.07, 3.14, 3.15, 3.15, 3.15]}, "guest_Voronoi_volume_A3": 15.5, "largest_move_of_the_host_A": 0.12, "guest_Bader_charge_e": 0.72, "change_in_work_function_eV": 0.01, "segregation_energy_eV": 0.03}, "change_in_work_of_separation_eV_per_guest": {"r²SCAN": 0.19, "PBEsol": 0.2, "RPBE": 0.19}, "at_this_coverage": {"r²SCAN": {"J_m2": 0.03, "percent_of_the_clean_work": 0.7}}, "agreement": "The methods agree on the sign. In r²SCAN, PBEsol and RPBE it raises the work of separation of the boundary. They span 0.01 eV, or 5% of the largest."}, "with_the_guest_left_where_that_cut_finds_it": {"form": "in place of Mo, 0.6 Å beneath the outermost plane of a face, though open to the vacuum", "r²SCAN": {"site_without_the_guest": {"neighbours": "10 Mo at a mean 2.85 Å"}, "guest_to_neighbours_A": {"Mo": [2.7, 2.71, 2.73, 2.76, 2.77, 2.78, 3.09, 3.1, 3.11, 3.17]}, "largest_move_of_the_host_A": 0.04, "guest_Bader_charge_e": 0.5, "change_in_work_function_eV": 0.01, "segregation_energy_eV": 0.07}, "change_in_work_of_separation_eV_per_guest": {"r²SCAN": 0.23, "PBEsol": 0.21, "RPBE": 0.23}, "at_this_coverage": {"r²SCAN": {"J_m2": 0.04, "percent_of_the_clean_work": 0.9}}, "agreement": "The methods agree on the sign. In r²SCAN, PBEsol and RPBE it raises the work of this parting, which isn't the easiest. They span 0.02 eV, or 9% of the largest."}}, "structure": {"about": "The lowest form at the boundary, relaxed in r²SCAN, in Å, from the guest outwards. The boundary is normal to z.", "cell": [[7.276, 6.806, 0.0], [-6.367, 6.806, 0.0], [0.0, 0.0, 25.746]], "atoms": "Ta 0.00 0.00 0.00; Mo -2.76 -0.02 0.07; Mo -0.97 2.56 -0.27; Mo 2.78 -0.03 0.08; Mo 0.89 -2.37 1.22; Mo 0.92 -2.14 -1.61; Mo 0.90 1.94 2.07; Mo -0.94 -0.44 2.81; Mo 1.76 2.52 -0.27; Mo -1.81 -2.11 -1.60; Mo -1.83 -2.34 1.21; Mo -0.94 -0.16 -3.19; Mo 1.78 -0.44 2.80; Mo -1.83 1.94 2.07; Mo 0.84 2.24 -2.59; Mo 1.79 -0.16 -3.18; Mo -1.88 2.23 -2.59; Mo -0.06 -4.33 -0.28; Mo -3.69 2.49 -0.28; Mo 3.61 -2.35 1.22; Mo 3.64 -2.10 -1.59; Mo 3.62 1.94 2.07; Mo -0.01 4.46 1.23; Mo -3.66 -0.44 2.81; Mo -0.01 -2.88 3.71; Mo -0.01 1.48 4.55; Mo -3.67 -0.16 -3.19; Mo -0.03 -2.55 -4.15; Mo 3.57 2.25 -2.59; Mo 0.01 4.72 -1.59; Mo -2.78 -4.30 -0.28; Mo -4.55 -2.10 -1.59; Mo -4.56 -2.35 1.22; Mo -0.04 1.80 -5.00; Mo 4.52 -0.44 2.81; Mo -0.98 -4.56 -2.60; Mo -0.93 -4.87 2.07; Mo -4.57 1.94 2.07; Mo 2.72 -2.88 3.71; Mo -2.73 -2.89 3.71; Mo -5.44 -0.04 0.09; Mo 5.47 -0.04 0.08; Mo -0.92 3.92 3.71; Mo 2.72 1.48 4.55; Mo -2.74 1.48 4.54; Mo 0.89 -0.95 5.36; Mo 4.52 -0.15 -3.19; Mo 1.76 -4.56 -2.60; Mo 2.71 -2.55 -4.14; Mo -2.76 -2.54 -4.14; Mo 1.81 3.92 3.71; Mo -1.83 -0.95 5.36; Mo 0.87 -0.61 -5.79; Mo 2.69 1.80 -5.00; Mo -2.76 1.80 -5.00; Mo -0.94 4.26 -4.14; Mo -1.86 -0.61 -5.79; Mo 1.79 4.26 -4.14; Mo 3.62 -0.95 5.36; Mo 3.60 -0.61 -5.79; Mo -6.39 -0.44 2.81; Mo 0.90 -5.33 4.55; Mo -4.56 -0.94 5.36; Mo 0.87 -5.00 -5.00; Mo -0.92 -3.39 6.22; Mo -6.39 -0.15 -3.19; Mo 0.90 3.41 6.22; Mo -0.92 0.98 7.09; Mo -1.83 -5.33 4.55; Mo 1.80 -3.39 6.22; Mo -1.86 -5.00 -5.00; Mo -1.83 3.41 6.22; Mo -0.95 -3.03 -6.65; Mo 1.81 0.98 7.09; Mo -4.59 -0.61 -5.79; Mo 1.78 -3.03 -6.65; Mo -0.95 1.33 -7.51; Mo 0.87 3.77 -6.65; Mo 1.78 1.33 -7.51; Mo -1.86 3.77 -6.65; Mo -0.02 5.86 5.36; Mo 3.62 3.42 6.22; Mo -0.02 -1.43 7.87; Mo -3.65 0.98 7.09; Mo -3.68 -3.03 -6.65; Mo -0.05 -1.08 -8.33; Mo 2.71 -1.43 7.87; Mo -2.75 -1.43 7.87; Mo -3.68 1.33 -7.51; Mo 4.54 0.98 7.09; Mo -0.04 6.20 -5.79; Mo 2.68 -1.08 -8.33; Mo -2.78 -1.08 -8.33; Mo 4.51 1.33 -7.51; Mo -0.01 -5.82 7.09; Mo -0.03 2.90 8.73; Mo -0.04 -5.47 -7.51; Mo -0.93 5.38 7.87; Mo 2.70 2.90 8.73; Mo -2.75 2.90 8.73; Mo 0.89 -3.91 8.73; Mo -5.48 -1.43 7.87; Mo -0.05 3.28 -9.16; Mo -1.84 -3.91 8.73; Mo 0.88 0.52 9.70; Mo 0.86 -3.52 -9.16; Mo -1.85 0.52 9.70; Mo 5.41 -1.08 -8.33; Mo -1.87 -3.52 -9.16; Mo -5.51 -1.08 -8.33; Mo 2.68 3.28 -9.16; Mo -2.78 3.28 -9.16; Mo 0.88 0.85 -10.07; Mo -1.85 0.85 -10.07; Mo 3.60 0.52 9.70; Mo -0.90 -1.90 10.26; Mo 1.83 -1.90 10.26; Mo 3.61 0.85 -10.07; Mo -4.58 0.52 9.70; Mo -0.95 -1.53 -10.80; Mo -3.63 -1.90 10.26; Mo 1.78 -1.53 -10.80; Mo -4.58 0.85 -10.07; Mo 4.56 -1.90 10.26; Mo 0.92 4.91 10.26; Mo -3.68 -1.53 -10.80; Mo 6.33 0.52 9.70; Mo -0.97 2.49 11.30; Mo 1.76 2.49 11.30; Mo -0.94 -5.95 -10.07; Mo 4.51 -1.53 -10.80; Mo -0.95 2.78 -11.66; Mo 0.87 5.27 -10.80; Mo -0.06 -4.32 11.30; Mo 1.78 2.78 -11.66; Mo -3.70 2.49 11.30; Mo -0.04 -4.02 -11.66; Mo 4.48 2.49 11.30; Mo -3.68 2.78 -11.66; Mo -2.77 -4.02 -11.66; Mo -0.08 0.46 -12.76; Mo 0.90 -2.05 12.58; Mo -1.83 -2.05 12.58; Mo 2.65 0.46 -12.76; Mo -2.80 0.46 -12.76; Mo 3.63 -2.05 12.58; Mo -0.01 4.75 12.58; Mo -4.56 -2.05 12.58; Mo 5.38 0.46 -12.76; Mo -5.53 0.46 -12.76"}, "run_times": ["relaxations with the learned potential PET-MAD, which propose the guest's sites, 3 runs (128 to 150 atoms): 87 to 264 s each on 16 vCPUs (AMD EPYC).", "r²SCAN relaxation, 13 runs (128 to 150 atoms): 153 to 1,416 s each on 8 vCPUs (AMD EPYC, AMD EPYC 9755, Intel Xeon).", "r²SCAN single point, with a search for lower electronic states, in the DFT code, 10 runs (128 to 150 atoms): 340 to 2,241 s each on 16 vCPUs (AMD EPYC, Intel Xeon).", "r²SCAN single point, with a search for lower electronic states, in the DFT code, 3 runs (128 to 150 atoms): 33 to 58 s each on one H200.", "PBEsol stresses of the perfect crystal, for its lattice, in the DFT code (1 atoms): 5 s on 16 vCPUs (AMD EPYC).", "PBEsol single point, with a search for lower electronic states, in the DFT code, 3 runs (128 to 150 atoms): 22 to 25 s each on one H200.", "PBEsol single point, with a search for lower electronic states, in the DFT code, 4 runs (128 to 150 atoms): 144 to 1,006 s each on 16 vCPUs (AMD EPYC, Intel Xeon).", "RPBE stresses of the perfect crystal, for its lattice, in the DFT code (1 atoms): 4 s on 16 vCPUs (AMD EPYC).", "RPBE single point, with a search for lower electronic states, in the DFT code, 3 runs (128 to 150 atoms): 18 to 27 s each on one H200.", "RPBE single point, with a search for lower electronic states, in the DFT code, 4 runs (128 to 150 atoms): 100 to 714 s each on 16 vCPUs (AMD EPYC, Intel Xeon).", "r²SCAN relaxation (150 atoms): 15 s on one H200.", "r²SCAN relaxation, 5 runs (150 atoms): 351 to 805 s each on 16 vCPUs (AMD EPYC, Intel Xeon)."]}